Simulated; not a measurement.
{"formula": "Cs5AtBr4", "space_group": "Immm", "property": "orbital make-up of the electronic states", "method": {"name": "r²SCAN+rVV10, with Löwdin's projections of the states", "program": "our DFT code", "known_error": "In our tests on 61 crystals, our DFT code and VASP agreed within 0.05 eV on a centre and 1 point on a share nine times in ten, but another choice of orbitals often changes a share by 10 to 60% of itself, and typically moves a centre by 0.1 eV, or by 0.3 for an early metal's d and 0.7 for a metal's p."}, "notes": ["Our DFT code projects the states on free atoms' orbitals, made orthogonal by Löwdin's method, and our own script averages over energy, so counts and shares are approximate.", "A shell's centre is the mean energy of the middle 80% of its filled states, over all its element's atoms, and its marks are the means around their 10% and 90% points. Its count includes its share of the bonds, so a formally empty shell has one too.", "Energies are from the valence-band top, and states are counted down to −17 eV. A shell may have gaps between its marks, so its centre is a mean and needn't be a level. Weight in a distant band can pull a mark far out, and the centre too.", "The shares of the highest filled and the lowest empty state are means over any states that are degenerate with them. Those within 0.3 eV can differ, since a flatter band nearby can outweigh that state.", "The empty d shell of Cs isn't projected on, so the other atoms' shares take in part of that weight.", "These states are calculated without spin–orbit coupling, which would split At 6p, Br 4p and Cs 5p.", "The remaining notes are on the crystal's structure and ground state.", "Nearly all the compounds of At from which the hull is built are copies of like elements' compounds, so a missing competing phase is likelier than usual.", "Spin–orbit coupling, left out unless a result names it, is strong in At. In our r²SCAN tests it raised four astatides' formation energies by 0.2 eV per At atom, lowered KAtF₄'s by as much, and narrowed the astatides' gaps by up to 0.9 eV.", "The gap in r²SCAN+rVV10 is typically 20 to 30% too narrow, by our tests.", "With spin–orbit coupling a gap in r²SCAN+rVV10 is usually too narrow, so it needn't be nearer the real one than the gap without."], "caution": "Some of these results are doubtful; see the notes after them.", "structure": {"cell": {"a": 5.182, "b": 7.381, "c": 25.962}, "sites": [["Cs", "2a", 0, 0, 0], ["Cs", "4i", 0, 0, 0.1972], ["Cs", "4i", 0, 0, 0.3896], ["At", "2d", 0.5, 0, 0.5], ["Br", "4j", 0.5, 0, 0.1002], ["Br", "4j", 0.5, 0, 0.2942]], "relaxed_in": "r²SCAN+rVV10", "starting_structure": "a guess, made by putting other elements into another crystal's structure, with its cell estimated from like compounds, by learned potentials and a fit to DFT's volumes"}, "values": {"filled_shells": {"Cs 5p": {"electrons_per_atom": 6.0, "centre_eV": -7.08, "lower_mark_eV": -7.2, "upper_mark_eV": -6.9}, "At 6p": {"electrons_per_atom": 5.7, "centre_eV": -0.36, "lower_mark_eV": -0.7, "upper_mark_eV": -0.1}, "Br 4p": {"electrons_per_atom": 5.8, "centre_eV": -1.04, "lower_mark_eV": -1.3, "upper_mark_eV": -0.8}}, "shares_within_0.3_eV_of_the_valence_band_top_percent": {"At 6p": 93, "Br 4p": 2, "the rest": 4}, "shares_within_0.3_eV_of_the_conduction_band_bottom_percent": {"Br 4p": 1, "the rest": 98}, "shares_of_the_highest_filled_state_percent": {"At 6p": 95, "the rest": 5}, "shares_of_the_lowest_empty_state_percent": {"the rest": 100}}, "ground_state": {"method": "r²SCAN+rVV10", "program": "our DFT code", "energy_above_hull_meV_per_atom": 52, "magnetic_order": "none"}, "notes_on_the_results": {"notes": ["The highest energy at which Cs 5p holds most of the states is −6.84 eV, and the next band begins 5.35 eV above that.", "The rest of the states lies in shells that aren't named, such as most elements' outer s, or in no orbital, as between the atoms. At the conduction-band bottom it is so large that the named shells are a poor description. Most metals' empty p shells aren't projected on, so their neighbours' counts and shares take in part of that weight."]}, "run_times": {"this_property": ["Our DFT code, r²SCAN+rVV10 single point with density of states (10 atoms, 5×5×5 k-mesh, 11×11×11 k-mesh for the density of states): 66 s on 16 vCPUs (Intel Xeon)."]}}